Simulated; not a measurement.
{"property": "local vibrational modes of a defect", "host": "monoclinic HfO₂", "formula": "HfO2", "defect": "C on a site of O paired with Sr on a site of Hf", "symbol": "C_O–Sr_Hf", "charge": "-1", "space_group_of_the_host": "P2_1/c", "series": ["Local modes of C on a site of O paired with another defect, in monoclinic HfO₂", "Local modes of C_O–Sr_Hf in monoclinic HfO₂, by charge", "Local modes of C_O–Sr_Hf(-1) across hosts"], "method": "Every value is calculated by DFT, and not measured, in the plane-wave PAW program VASP 6.6.1, and is in the meta-GGA r²SCAN unless it's under another method's name. The cell has 96 sites, on the lattice of r²SCAN in our DFT code, with one mean-value k-point, a cutoff of 500 eV and the PAW files C_GW_new, Hf_sv_GW, O_GW_new and Sr_sv_GW. Its charge has a uniform background, and its forces no correction for that. Each run began with a rough one in PBEsol, from neutral atoms, whose mismatch in charge can set off a BRMIX warning there. The form and spin that it starts from were the lowest at this charge in HSE06, in a search of many sites, shapes and spins in our DFT code, on an earlier build, in which this charge is stable for some Fermi levels. That leaves out states whose carrier spreads into the host's bands. Such a search misses a lower form in about 4% of cases. r²SCAN relaxed that start, and moved the light atom (C#1) by ±0.02 Å along three axes. The other force constants began as the perfect supercell's in r²SCAN, with guessed springs for new bonds. Those that a local mode needs were then calculated, by further moves along it, until at least 95% of it lay along calculated moves. That analysis is by our own code. To compare methods, the screened hybrid HSE06 and the GGAs PBEsol and RPBE were each set to relax the defect in that cell, and to move it there along the highest of those modes, up to three (only the highest of a degenerate set), allowing for a small change in their shape. All keep that one lattice. Each method's own would change its values. There is no dispersion term, spin–orbit coupling, temperature or zero-point expansion of the lattice.", "lab_check": "For modes of heavier atoms, r²SCAN passed a check against 45 measured lines in semiconductors, with none in an oxide. It found no mode for one. Its harmonic values of the rest were 2.0% off on average and 9% at worst, and its changes between defects in one host were 8% off, with the right sign in 269 of the 270 that were over 3%. HSE06 was about 2% off, and PBEsol and RPBE 3 to 4% too low. Over both H and heavier atoms, 45 isotope shifts were 4.6% off. Most of the measured lines were read in abstracts, reviews and tables, and no mode in a gap of the host's bands was among them.", "known_error": "In 95 defects in oxides, nitrides and other crystals with wide gaps, a cell of about twice this size changed local modes by 0.5% on average and 2.6% at most, but for one that relaxed otherwise. A 2×2×2 k-mesh changed those of about 120 defects by 0.2% on average and 3% at most. Harder PAW files at 950 eV changed 115 defects' modes by 0.5% on average and 7% at most. Moving every atom changed three defects' by at most 0.2%. A mode near a band's edge can count as local in one cell and not in another, and one can be missed if it's weakly localised, above all in a gap, or if it lies mostly on a displaced neighbour. Under 1,000 cm⁻¹ HSE06's values, which come from its forces, are now and then rough. ", "definitions": "A local mode here lies outside the perfect crystal's phonon bands (over 1% above their top, or in a gap and 2.5% clear of them), and has at least 30% of its kinetic energy on the light atoms and their neighbours. The defect's other atoms may have modes of their own, which are given apart, and only where they were calculated and lie over 2% above the bands. The point group is that of the atoms within about 3 Å of the defect, to 0.05 Å. Modes that it makes degenerate are given as one, at their mean, since the cell's shape and its k-points can split them, and can lower the point group too. Wavenumbers are harmonic unless they're called anharmonic, and are for each element's commonest isotope. Whether a mode shows in infrared absorption or Raman scattering isn't calculated. A light atom's force constants and own wavenumbers are with every other atom held, along its three principal axes, and aren't lines of a spectrum. Its quartiles are those of the wavenumbers among which its kinetic energy along that axis is shared once all atoms move. Inside the host's bands these are rough, since they rest mostly on the perfect crystal's force constants, and are no sharp lines. A small v is a vacancy.", "structure_in_r²SCAN": {"shape": "One C lies 0.87 Å from a 3-fold site of O, with 1 O at 1.48 Å and 2 Hf at 2.15 to 2.24 Å. One Sr lies on a 7-fold site of Hf, with 6 O at 2.26 to 2.47 Å and 1 C at 2.87 Å. Those two atoms are 2.87 Å apart.", "point_group": "C1", "atoms_Å": {"C#1": "0.000 0.000 0.000", "O#2": "-0.150 -0.567 1.357", "Hf#3": "-1.333 -1.679 -0.190", "Hf#4": "1.879 1.116 -0.499", "Sr#5": "-0.695 0.654 -2.704"}, "largest_force_left_eV/Å": 0.005}, "electrons_in_r²SCAN": {"net_spin_μB": 1, "moments_in_the_atoms'_spheres_μB": {"C#1": 0.41, "O#2": 0.05}, "least_gap_within_one_spin_at_the_k_point_eV": 1.92, "energies_of_other_net_spins_above_it_unrelaxed_eV": {"3 μB": 3.09}}, "top_of_the_host's_phonon_bands_in_r²SCAN": "820 cm⁻¹, from the force constants of a perfect cell of 144 sites. Those lack the long-range field of the longest longitudinal optical waves, which may lie higher, or in a gap. Without that field a gap among the optical bands can also close, and a mode in it then isn't listed.", "local_modes": [{"r²SCAN_wavenumber_cm⁻¹": 873, "degeneracy": 1, "lies": "6% above the host's phonon bands", "motion": "It mainly stretches O#2–C#1.", "shares_of_its_kinetic_energy": {"C#1": 0.72, "O#2": 0.22}, "moves_for_a_longest_of_1": {"C#1": "0.49 0.65 -0.59", "O#2": "0.02 -0.17 0.45"}, "changes_of_bonds_with_those_moves": {"C#1–O#2": 1.31, "C#1–Hf#3": 0.78, "C#1–Hf#4": -0.88}, "isotopes_in_r²SCAN": [{"change": "¹³C in place of ¹²C at C#1", "wavenumber_cm⁻¹": 849, "shift_cm⁻¹": -24.0}, {"change": "¹⁸O in place of ¹⁶O at O#2", "wavenumber_cm⁻¹": 863, "shift_cm⁻¹": -10.0}], "by_method_cm⁻¹": {"r²SCAN": 873, "HSE06": 913, "PBEsol": 897, "RPBE": 871}, "methods'_range_as_%_of_their_mean": 4.8}], "light_atoms_in_r²SCAN": [{"atom": "C#1", "neighbours_Å": {"O#2": 1.478, "Hf#3": 2.152, "Hf#4": 2.242}, "principal_axes": [{"axis": "-0.60 -0.69 0.39", "force_constant_eV/Å²": 27.8, "own_wavenumber_cm⁻¹": 793, "quartiles_cm⁻¹": [690, 870, 870]}, {"axis": "0.53 0.03 0.85", "force_constant_eV/Å²": 14.2, "own_wavenumber_cm⁻¹": 566, "quartiles_cm⁻¹": [300, 630, 700]}, {"axis": "-0.60 0.72 0.35", "force_constant_eV/Å²": 6.33, "own_wavenumber_cm⁻¹": 379, "quartiles_cm⁻¹": [290, 380, 430]}]}], "bonds_by_method_Å": {"C#1–O#2": {"r²SCAN": 1.478, "HSE06": 1.46, "PBEsol": 1.454, "RPBE": 1.476}}, "host_crystal": {"primitive_cell_Å": ["5.1136 0.0000 -0.0068", "0.0000 5.1816 0.0000", "-0.8647 0.0000 5.2237"], "supercell_matrices": {"96 sites": [[0, 0, -2], [2, 0, 1], [-1, -2, 0]]}}, "run_times": ["r²SCAN relaxation, force constants and local modes, in VASP, in the small cell (96 atoms): 2,411 s on 32 vCPUs (AMD EPYC).", "HSE06 relaxation and displacements, in VASP, in the small cell (96 atoms): 6,707 s on 32 vCPUs (Intel Xeon).", "PBEsol relaxation and displacements, in VASP, in the small cell (96 atoms): 798 s on 32 vCPUs (AMD EPYC).", "RPBE relaxation and displacements, in VASP, in the small cell (96 atoms): 974 s on 32 vCPUs (AMD EPYC).", "r²SCAN single point at another spin, in VASP, in the small cell (96 atoms): 160 s on 32 vCPUs (Intel Xeon)."]}